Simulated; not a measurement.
{"series": "Adsorption of the compounds M(NMe2)4 on amorphous Si₃N₄ with 4.3 NH₂ and 4.3 NH per nm²", "what_changes": "the central atom M", "about": "These values are gathered from the members' own records, and the series may have further members that aren't given here. A pair of members is compared in the methods that have both. The methods disagree on it if two put it in opposite orders, each by more than any stated margin, and it's otherwise too close to tell if one is within that margin. Signs are counted likewise. A percentage is null where the mean size is within the margin. Agreement between methods doesn't show that they're right.", "quantities": [{"quantity": "adsorption energy, in eV", "methods_and_checks": ["Plane-wave PAW DFT, with one adsorbate in a periodic slab's cell. A learned potential proposed the poses, r²SCAN+rVV10 relaxed the best, and the other functionals took its lowest structure, which they relaxed again on metals and left as it was elsewhere, so another form may be lower in them. Each value is for the lowest structure found in which the adsorbate stays whole, counted from the clean slab and the free adsorbate, and is negative for binding. A member that reacted in every start, or in effect in its lowest structure, is missing. Reactions weren't searched for and no barrier was calculated, so a member with no remark on a lower product may be only metastable too. Members can also differ in their cell, as each one's coverage shows, and unlike surfaces in their slab's thickness and in how fully they're ended."], "members": [{"member": "Ti(NMe2)4", "note": "0.9 per nm²; Ti bonded to the surface's N at 2.30 Å, with 1 Ti–N bond much stretched, with 2 Si–N bonds of the slab opened; counted from a metastable form of the clean slab; its class is unchecked against measurements; its own record has a doubt", "r²SCAN+rVV10": -1.29, "rev-vdW-DF2": -1.04, "RPBE-D3": -1.37, "HSE06-D3": -1.24, "ωB97M-V": -1.25}, {"member": "Zr(NMe2)4", "note": "0.9 per nm²; Zr bonded to the surface's N at 2.40 Å, with 1 Zr–N bond much stretched, with 2 Si–N bonds of the slab opened; counted from a metastable form of the clean slab; its class is unchecked against measurements; its own record has a doubt", "r²SCAN+rVV10": -1.8, "rev-vdW-DF2": -1.56, "RPBE-D3": -1.88, "HSE06-D3": -1.85, "ωB97M-V": -1.83}, {"member": "Mo(NMe2)4", "note": "0.9 per nm²; N bonded to the surface's Si at 1.82 Å, with 1 Mo–N bond much stretched, with 2 Si–N bonds of the slab opened; counted from a metastable form of the clean slab; its class is unchecked against measurements; its own record has a doubt", "r²SCAN+rVV10": -1.3, "rev-vdW-DF2": -1.04, "RPBE-D3": -1.32, "HSE06-D3": -1.24, "ωB97M-V": -1.36}, {"member": "Sn(NMe2)4", "note": "0.9 per nm²; N bonded to the surface's Si at 1.83 Å, hydrogen-bonded, with 1 Sn–N bond much stretched, with 2 Si–N bonds of the slab opened; counted from a metastable form of the clean slab; its class is unchecked against measurements; its own record has a doubt", "r²SCAN+rVV10": -1.69, "rev-vdW-DF2": -1.51, "RPBE-D3": -1.71, "HSE06-D3": -1.62, "ωB97M-V": -1.6}, {"member": "Hf(NMe2)4", "note": "0.9 per nm²; Hf bonded to the surface's N at 2.33 Å, with 2 Si–N bonds of the slab opened; counted from a metastable form of the clean slab; its class is unchecked against measurements", "r²SCAN+rVV10": -1.71, "rev-vdW-DF2": -1.43, "RPBE-D3": -1.7, "HSE06-D3": -1.73, "ωB97M-V": -1.74}], "agreement": {"margin": 0.05, "all methods": {"on_each_member's_sign": {"agree": 5, "disagree": 0}, "on_each_pair's_order": {"agree": 7, "disagree": 1, "too_close_to_tell": 2}}, "rev-vdW-DF2 against r²SCAN+rVV10": {"on_each_member's_sign": {"agree": 5, "disagree": 0}, "on_each_pair's_order": {"agree": 7, "disagree": 0, "too_close_to_tell": 3}, "mean_difference": 0.242, "mean_absolute_difference_as_percent_of_the_mean_size": 15.5, "mean_absolute_difference_in_changes_between_members_as_percent_of_their_mean_size": 15.4}, "RPBE-D3 against r²SCAN+rVV10": {"on_each_member's_sign": {"agree": 5, "disagree": 0}, "on_each_pair's_order": {"agree": 8, "disagree": 0, "too_close_to_tell": 2}, "mean_difference": -0.038, "mean_absolute_difference_as_percent_of_the_mean_size": 2.7, "mean_absolute_difference_in_changes_between_members_as_percent_of_their_mean_size": 16.8}, "HSE06-D3 against r²SCAN+rVV10": {"on_each_member's_sign": {"agree": 5, "disagree": 0}, "on_each_pair's_order": {"agree": 8, "disagree": 0, "too_close_to_tell": 2}, "mean_difference": 0.022, "mean_absolute_difference_as_percent_of_the_mean_size": 3.2, "mean_absolute_difference_in_changes_between_members_as_percent_of_their_mean_size": 22.4}, "ωB97M-V against r²SCAN+rVV10": {"on_each_member's_sign": {"agree": 5, "disagree": 0}, "on_each_pair's_order": {"agree": 8, "disagree": 0, "too_close_to_tell": 2}, "mean_difference": 0.002, "mean_absolute_difference_as_percent_of_the_mean_size": 3.2, "mean_absolute_difference_in_changes_between_members_as_percent_of_their_mean_size": 25.9}}}]}